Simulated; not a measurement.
{"formula": "SrSnSi3O9", "space_group": "P-6c2", "property": "infrared spectrum", "method": {"name": "r²SCAN, from the harmonic vibrations at Γ and the Born charges", "program": "dft", "known_error": "In our tests of r²SCAN on 200 measured infrared and Raman lines of 41 crystals, half of the frequencies were within 1.6% and nine in ten within 7%, soft ones worst, but no intensity was compared with a measurement."}, "notes": ["By symmetry, the optical modes are 7A1′ + 12E″, seen in Raman spectra alone; 6A2″, seen in infrared spectra alone; 15E′, seen in both Raman and infrared spectra; and 5A1″ + 9A2′, seen in neither.", "Only a few kinds of bond are examined in naming a mode's motion, so it may also stretch others.", "The lines are at their harmonic, transverse frequencies. Stability away from Γ wasn't calculated. Intensities are areas, averaged over directions and for a mole of the formula as it's written. A relative one has the largest as 100, and is null where symmetry forbids the line. Brackets give the direction of the field that is absorbed. Only the main shares of the kinetic energy are given.", "The values leave out spin–orbit coupling.", "The remaining notes are on the crystal's structure and ground state.", "The gap in r²SCAN is typically 20 to 30% too narrow, by our tests."], "values": {"infrared_active_lines": 21, "strongest_line_cm-1": 965, "its_intensity_km_per_mol": 2700, "total_intensity_km_per_mol": 10001, "highest_polar_longitudinal_frequency_cm-1": 1119, "lines": [{"frequency_cm-1": 83, "symmetry": "A2″ (∥ c)", "relative_intensity": 2, "raman_active": false, "kinetic_energy": "Sr 77%"}, {"frequency_cm-1": 83, "symmetry": "A2′", "relative_intensity": null, "raman_active": false, "kinetic_energy": "Sr 79%"}, {"frequency_cm-1": 88, "symmetry": "E″", "relative_intensity": null, "raman_active": true, "kinetic_energy": "Sr 73%, Sn 16%"}, {"frequency_cm-1": 125, "symmetry": "E′ (⊥ c)", "relative_intensity": 8, "raman_active": true, "kinetic_energy": "Sr 77%"}, {"frequency_cm-1": 132, "symmetry": "E″", "relative_intensity": null, "raman_active": true, "kinetic_energy": "O 53%, Sn 26%, Sr 19%"}, {"frequency_cm-1": 143, "symmetry": "E″", "relative_intensity": null, "raman_active": true, "kinetic_energy": "O 89%", "motion": "turns Si₃O₉ groups"}, {"frequency_cm-1": 153, "symmetry": "E′ (⊥ c)", "relative_intensity": 1, "raman_active": true, "kinetic_energy": "O 61%, Si 37%", "motion": "shifts Si₃O₉ groups"}, {"frequency_cm-1": 176, "symmetry": "A2″ (∥ c)", "relative_intensity": 0, "raman_active": false, "kinetic_energy": "O 92%", "motion": "bends Si₃O₉ groups"}, {"frequency_cm-1": 187, "symmetry": "A2′", "relative_intensity": null, "raman_active": false, "kinetic_energy": "Sn 34%, O 31%, Sr 20%"}, {"frequency_cm-1": 188, "symmetry": "E″", "relative_intensity": null, "raman_active": true, "kinetic_energy": "O 62%, Sn 26%", "motion": "bends Si₃O₉ groups"}, {"frequency_cm-1": 194, "symmetry": "A1″", "relative_intensity": null, "raman_active": false, "kinetic_energy": "O 87%", "motion": "bends Si₃O₉ groups"}, {"frequency_cm-1": 196, "symmetry": "E″", "relative_intensity": null, "raman_active": true, "kinetic_energy": "O 75%", "motion": "bends Si₃O₉ groups"}, {"frequency_cm-1": 229, "symmetry": "E′ (⊥ c)", "relative_intensity": 5, "raman_active": true, "kinetic_energy": "Sn 47%, O 35%, Si 17%"}, {"frequency_cm-1": 229, "symmetry": "E″", "relative_intensity": null, "raman_active": true, "kinetic_energy": "O 86%"}, {"frequency_cm-1": 250, "symmetry": "A1″", "relative_intensity": null, "raman_active": false, "kinetic_energy": "O 79%, Si 21%", "motion": "shifts Si₃O₉ groups"}, {"frequency_cm-1": 251, "symmetry": "A2″ (∥ c)", "relative_intensity": 19, "raman_active": false, "kinetic_energy": "Sn 48%, O 47%"}, {"frequency_cm-1": 263, "symmetry": "A1′", "relative_intensity": null, "raman_active": true, "kinetic_energy": "O 51%, Si 49%", "motion": "turns Si₃O₉ groups"}, {"frequency_cm-1": 267, "symmetry": "A2′", "relative_intensity": null, "raman_active": false, "kinetic_energy": "Sn 49%, O 31%, Si 20%"}, {"frequency_cm-1": 299, "symmetry": "E′ (⊥ c)", "relative_intensity": 0, "raman_active": true, "kinetic_energy": "O 83%, Si 17%", "motion": "bends Si₃O₉ groups"}, {"frequency_cm-1": 313, "symmetry": "A2′", "relative_intensity": null, "raman_active": false, "kinetic_energy": "O 78%, Si 20%", "motion": "bends Si₃O₉ groups"}, {"frequency_cm-1": 325, "symmetry": "E′ (⊥ c)", "relative_intensity": 5, "raman_active": true, "kinetic_energy": "O 72%, Si 18%", "motion": "bends Si₃O₉ groups"}, {"frequency_cm-1": 326, "symmetry": "A1′", "relative_intensity": null, "raman_active": true, "kinetic_energy": "O 86%", "motion": "bends Si₃O₉ groups"}, {"frequency_cm-1": 386, "symmetry": "E′ (⊥ c)", "relative_intensity": 14, "raman_active": true, "kinetic_energy": "O 86%", "motion": "bends Si₃O₉ groups"}, {"frequency_cm-1": 390, "symmetry": "E″", "relative_intensity": null, "raman_active": true, "kinetic_energy": "O 85%", "motion": "bends Si₃O₉ groups"}, {"frequency_cm-1": 395, "symmetry": "E′ (⊥ c)", "relative_intensity": 0, "raman_active": true, "kinetic_energy": "O 76%, Si 24%", "motion": "bends Si₃O₉ groups"}, {"frequency_cm-1": 398, "symmetry": "A2″ (∥ c)", "relative_intensity": 1, "raman_active": false, "kinetic_energy": "O 96%", "motion": "bends Si₃O₉ groups"}, {"frequency_cm-1": 403, "symmetry": "E″", "relative_intensity": null, "raman_active": true, "kinetic_energy": "O 85%", "motion": "bends Si₃O₉ groups"}, {"frequency_cm-1": 436, "symmetry": "A1″", "relative_intensity": null, "raman_active": false, "kinetic_energy": "O 98%", "motion": "bends Si₃O₉ groups"}, {"frequency_cm-1": 446, "symmetry": "E′ (⊥ c)", "relative_intensity": 33, "raman_active": true, "kinetic_energy": "O 77%, Si 23%", "motion": "bends Si₃O₉ groups"}, {"frequency_cm-1": 470, "symmetry": "E′ (⊥ c)", "relative_intensity": 3, "raman_active": true, "kinetic_energy": "O 70%, Si 20%", "motion": "bends Si₃O₉ groups"}, {"frequency_cm-1": 503, "symmetry": "E″", "relative_intensity": null, "raman_active": true, "kinetic_energy": "O 72%, Si 28%", "motion": "bends Si₃O₉ groups"}, {"frequency_cm-1": 514, "symmetry": "A2′", "relative_intensity": null, "raman_active": false, "kinetic_energy": "O 75%, Si 25%", "motion": "bends Si₃O₉ groups"}, {"frequency_cm-1": 528, "symmetry": "E″", "relative_intensity": null, "raman_active": true, "kinetic_energy": "O 59%, Si 30%", "motion": "bends Si₃O₉ groups"}, {"frequency_cm-1": 533, "symmetry": "A1′", "relative_intensity": null, "raman_active": true, "kinetic_energy": "O 79%, Si 21%", "motion": "bends Si₃O₉ groups"}, {"frequency_cm-1": 553, "symmetry": "A2″ (∥ c)", "relative_intensity": 2, "raman_active": false, "kinetic_energy": "O 64%, Si 27%", "motion": "bends Si₃O₉ groups"}, {"frequency_cm-1": 571, "symmetry": "A2′", "relative_intensity": null, "raman_active": false, "kinetic_energy": "O 84%", "motion": "bends Si₃O₉ groups"}, {"frequency_cm-1": 572, "symmetry": "A1′", "relative_intensity": null, "raman_active": true, "kinetic_energy": "O 84%, Si 16%", "motion": "bends Si₃O₉ groups"}, {"frequency_cm-1": 575, "symmetry": "A1″", "relative_intensity": null, "raman_active": false, "kinetic_energy": "O 74%, Si 26%", "motion": "bends Si₃O₉ groups"}, {"frequency_cm-1": 640, "symmetry": "A1′", "relative_intensity": null, "raman_active": true, "kinetic_energy": "O 50%, Si 50%", "motion": "stretches Si–O symmetrically"}, {"frequency_cm-1": 642, "symmetry": "A2′", "relative_intensity": null, "raman_active": false, "kinetic_energy": "O 49%, Si 48%", "motion": "stretches Si–O symmetrically"}, {"frequency_cm-1": 764, "symmetry": "E′ (⊥ c)", "relative_intensity": 36, "raman_active": true, "kinetic_energy": "Si 54%, O 46%", "motion": "stretches Si–O"}, {"frequency_cm-1": 771, "symmetry": "E′ (⊥ c)", "relative_intensity": 15, "raman_active": true, "kinetic_energy": "Si 57%, O 42%", "motion": "stretches Si–O"}, {"frequency_cm-1": 918, "symmetry": "E′ (⊥ c)", "relative_intensity": 34, "raman_active": true, "kinetic_energy": "O 67%, Si 33%", "motion": "stretches Si–O symmetrically"}, {"frequency_cm-1": 947, "symmetry": "E″", "relative_intensity": null, "raman_active": true, "kinetic_energy": "O 59%, Si 41%", "motion": "stretches Si–O antisymmetrically"}, {"frequency_cm-1": 957, "symmetry": "E′ (⊥ c)", "relative_intensity": 19, "raman_active": true, "kinetic_energy": "O 73%, Si 27%", "motion": "stretches Si–O symmetrically"}, {"frequency_cm-1": 965, "symmetry": "A2″ (∥ c)", "relative_intensity": 100, "raman_active": false, "kinetic_energy": "O 58%, Si 42%", "motion": "stretches Si–O antisymmetrically"}, {"frequency_cm-1": 987, "symmetry": "A2′", "relative_intensity": null, "raman_active": false, "kinetic_energy": "O 71%, Si 28%", "motion": "stretches Si–O"}, {"frequency_cm-1": 994, "symmetry": "E″", "relative_intensity": null, "raman_active": true, "kinetic_energy": "O 64%, Si 36%", "motion": "stretches Si–O antisymmetrically"}, {"frequency_cm-1": 998, "symmetry": "A1′", "relative_intensity": null, "raman_active": true, "kinetic_energy": "O 76%, Si 24%", "motion": "stretches Si–O antisymmetrically"}, {"frequency_cm-1": 1022, "symmetry": "A2′", "relative_intensity": null, "raman_active": false, "kinetic_energy": "O 75%, Si 25%", "motion": "stretches Si–O"}, {"frequency_cm-1": 1039, "symmetry": "A1′", "relative_intensity": null, "raman_active": true, "kinetic_energy": "O 74%, Si 26%", "motion": "stretches Si–O"}, {"frequency_cm-1": 1046, "symmetry": "E′ (⊥ c)", "relative_intensity": 17, "raman_active": true, "kinetic_energy": "O 84%, Si 16%", "motion": "stretches Si–O"}, {"frequency_cm-1": 1048, "symmetry": "E′ (⊥ c)", "relative_intensity": 54, "raman_active": true, "kinetic_energy": "O 84%, Si 16%", "motion": "stretches Si–O"}, {"frequency_cm-1": 1120, "symmetry": "A1″", "relative_intensity": null, "raman_active": false, "kinetic_energy": "O 61%, Si 39%", "motion": "stretches Si–O antisymmetrically"}]}, "structure": {"cell": {"a": 6.614, "c": 9.902}, "sites": [["Sr", "2a", 0, 0, 0], ["Sn", "2c", "1/3", "2/3", 0], ["Si", "6k", 0.4379, 0.0497, 0.25], ["O", "6k", 0.4157, 0.2852, 0.25], ["O", "12l", 0.0873, 0.3969, 0.1135]], "relaxed_in": "r²SCAN", "starting_structure": "a guess, made by putting other elements into another crystal's structure, and relaxing or resizing it with learned potentials"}, "ground_state": {"method": "r²SCAN", "program": "dft", "energy_above_hull_meV_per_atom": 0, "magnetic_order": "none"}, "notes_on_the_results": {"notes": ["The Born charges, as means over directions and each element's atoms, are 2.55 for Sr, 4.02 for Sn, 3.22 for Si and −1.80 for O. A line's dipole needn't follow from the mean Born charges, since their principal values run from −2.85 to −1.10 for O."]}, "run_times": {"this_property": ["r²SCAN DFPT Γ-point phonons, permittivity and Born charges with their ground state (28 atoms, 48 k-points, further k-points of its own for the field's response): 81 s on 16 vCPUs (AMD EPYC)."]}}